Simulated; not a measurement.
{"material": "amorphous Sr₄₇Si₃₇Ta₁₆ oxide", "family": "silicate, aluminate and oxynitride glasses", "design": {"Al": 0, "Mg": 0, "Sr": 47, "La": 0, "Y": 0, "Sc": 0, "Ta": 16, "Ti": 0, "nitrogen": 0}, "nominal_atomic_percent": {"Sr": 18.01, "Si": 14.18, "Ta": 6.13, "O": 61.69}, "method": "One small cell of this glass, which a learned potential quenched from the melt. r²SCAN in the DFT code relaxed the atoms without spin, in a cell whose volume the potential had set, and HSE06 was run on the result. A gap lies between a cell's highest filled and lowest empty levels at Γ, so tail and defect states count. The formation energy is from the elements' crystals and O₂ and N₂ molecules, with no correction. The quench is many orders of magnitude faster than any real melt's, and the glass has no hydrogen or pores, so a deposited film may be denser or lighter. This composition may crystallise or unmix when it is really melted.", "check_against_measurements": "None of these values has been checked against measurements.", "atoms_in_the_cell": {"O": 48, "Si": 12, "Sr": 14, "Ta": 4}, "shows_crystalline_order": false, "formation_energy_ev_per_atom": -3.157, "r2scan_gap_ev": 4.147, "hse06_gap_ev": 5.199, "relaxation": {"converged": true, "steps": 11, "energy_change_ev": -0.171, "largest_force_left_ev_per_angstrom": 0.037}, "structure_from_the_learned_potential": {"cubic_cell_side_angstrom": 10.591, "positions_angstrom": {"O": [[2.605, 8.775, 2.208], [6.407, 6.187, 5.904], [9.076, 2.306, 2.671], [0.416, 7.613, 1.845], [9.973, 0.27, 5.852], [0.659, 4.77, 10.501], [3.234, 3.505, 9.641], [1.801, 4.676, 6.648], [8.765, 3.068, 9.536], [6.006, 6.682, 8.437], [3.557, 10.297, 8.037], [1.358, 9.702, 6.874], [9.172, 8.368, 5.403], [4.901, 7.682, 2.645], [10.064, 4.947, 5.164], [5.783, 1.323, 6.169], [4.662, 4.768, 7.286], [7.249, 4.339, 7.71], [0.268, 0.631, 1.476], [1.773, 6.771, 3.991], [9.067, 10.455, 3.516], [3.561, 10.389, 5.463], [10.261, 0.202, 8.634], [6.564, 3.601, 3.871], [3.232, 7.905, 6.69], [9.35, 3.022, 6.957], [0.95, 2.694, 4.443], [0.982, 7.003, 8.931], [4.056, 6.618, 0.767], [4.245, 5.062, 2.913], [0.743, 9.245, 4.027], [8.213, 0.34, 1.07], [2.924, 0.775, 10.567], [6.556, 5.715, 1.785], [6.152, 9.58, 8.912], [9.689, 5.291, 8.349], [6.121, 9.649, 4.902], [9.501, 6.854, 10.527], [4.979, 9.568, 1.003], [3.296, 8.622, 10.244], [3.023, 2.722, 1.993], [8.443, 7.755, 2.364], [5.287, 1.367, 9.781], [9.516, 5.38, 2.175], [5.498, 2.897, 1.371], [1.175, 1.835, 7.185], [3.763, 3.281, 4.792], [4.895, 1.088, 3.63]], "Si": [[2.994, 9.481, 6.747], [8.743, 3.949, 8.183], [6.105, 5.49, 7.372], [3.93, 8.283, 1.253], [5.062, 6.147, 2.015], [10.572, 5.936, 9.631], [9.366, 0.826, 2.103], [9.512, 6.879, 1.592], [5.146, 0.314, 5.092], [9.852, 9.635, 4.711], [1.406, 8.027, 3.084], [0.372, 0.403, 7.193]], "Sr": [[0.58, 6.975, 6.418], [8.018, 2.011, 4.992], [1.126, 4.528, 2.699], [2.181, 0.803, 3.274], [3.43, 6.197, 8.97], [7.836, 3.777, 1.232], [3.843, 5.891, 5.237], [0.918, 9.253, 10.351], [3.797, 2.557, 7.176], [7.804, 0.756, 9.39], [7.967, 5.923, 4.08], [6.877, 8.407, 6.857], [0.737, 2.377, 9.945], [6.825, 9.424, 2.565]], "Ta": [[0.467, 3.572, 5.977], [4.856, 3.127, 3.314], [3.952, 2.373, 0.298], [4.576, 10.125, 9.703]]}}, "structure_relaxed_by_dft": {"cubic_cell_side_angstrom": 10.591, "positions_angstrom": {"O": [[2.586, 8.817, 2.192], [6.376, 6.178, 5.922], [8.943, 2.254, 2.634], [0.456, 7.583, 1.797], [10.022, 0.301, 5.802], [0.705, 4.78, 10.492], [3.256, 3.496, 9.684], [1.816, 4.74, 6.626], [8.742, 3.059, 9.544], [5.958, 6.65, 8.459], [3.675, 10.208, 7.989], [1.403, 9.753, 6.857], [9.178, 8.389, 5.462], [4.838, 7.677, 2.686], [10.007, 5.079, 5.339], [5.799, 1.298, 6.147], [4.646, 4.731, 7.29], [7.24, 4.343, 7.711], [0.279, 0.653, 1.556], [1.785, 6.783, 3.947], [9.026, 10.44, 3.524], [3.586, 10.403, 5.433], [10.289, 0.266, 8.584], [6.536, 3.611, 3.909], [3.202, 7.895, 6.621], [9.372, 3.025, 6.977], [0.867, 2.882, 4.367], [0.926, 7.041, 8.964], [4.022, 6.595, 0.804], [4.22, 5.022, 2.92], [0.71, 9.23, 4.001], [8.281, 0.222, 1.016], [2.895, 0.763, 10.482], [6.534, 5.757, 1.858], [6.185, 9.561, 8.975], [9.688, 5.264, 8.383], [6.13, 9.599, 4.894], [9.448, 6.763, 10.585], [4.971, 9.537, 0.991], [3.285, 8.593, 10.24], [2.991, 2.66, 1.978], [8.518, 7.747, 2.443], [5.314, 1.323, 9.818], [9.581, 5.359, 2.253], [5.48, 2.918, 1.357], [1.215, 1.881, 7.113], [3.738, 3.198, 4.77], [5.002, 1.069, 3.594]], "Si": [[3.02, 9.474, 6.7], [8.723, 3.941, 8.19], [6.073, 5.479, 7.38], [3.907, 8.27, 1.259], [5.03, 6.153, 2.06], [10.555, 5.938, 9.653], [9.34, 0.796, 2.092], [9.534, 6.846, 1.638], [5.184, 0.286, 5.055], [9.828, 9.627, 4.698], [1.408, 8.041, 3.053], [0.413, 0.457, 7.147]], "Sr": [[0.607, 7.028, 6.432], [8.007, 2.008, 4.954], [1.312, 4.619, 2.518], [2.091, 0.909, 3.39], [3.434, 6.174, 9.003], [7.809, 3.844, 1.216], [3.821, 5.864, 5.24], [0.949, 9.307, 10.396], [3.849, 2.524, 7.152], [7.807, 0.761, 9.385], [7.978, 5.935, 4.121], [6.818, 8.379, 6.903], [0.729, 2.408, 9.859], [6.82, 9.365, 2.534]], "Ta": [[0.452, 3.678, 5.966], [4.872, 3.099, 3.314], [3.938, 2.332, 0.314], [4.59, 10.105, 9.701]]}}, "run_times": ["a learned potential's quench at 7 K/ps in LAMMPS, 4 melts to a run, 4 runs (399 to 403 atoms): 3,798 to 4,725 s each on 4 vCPUs (AMD EPYC).", "a learned potential's quench of 6 small cells in LAMMPS (78 atoms): 138 s on 4 vCPUs (Intel Xeon).", "r²SCAN relaxation, 6 runs (78 to 84 atoms): 33 to 142 s each on 16 vCPUs (AMD EPYC, Intel Xeon).", "r²SCAN single point, 6 runs (78 to 84 atoms): 6 to 18 s each on 16 vCPUs (AMD EPYC, Intel Xeon).", "HSE06 single point, 6 runs (78 to 84 atoms): 13 to 56 s each on 16 vCPUs (AMD EPYC, Intel Xeon)."]}